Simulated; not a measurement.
{"title": "Electromigration through the bulk of OsSi: activation energies and diffusion coefficients", "crystal": {"formula": "OsSi", "structure": "CsCl type", "space group": "Pm-3m (221)", "r²SCAN conventional cell's edges in Å, and its angles": [2.936, 2.936, 2.936, 90.0, 90.0, 90.0]}, "method": "Plane-wave PAW DFT in our DFT code, in a periodic cell of 108 sites, at the perfect crystal's lattice at 0 K, with no spin–orbit coupling or zero-point energy. The learned potential PET-MAD proposed the starting structures, and gives none of the values. Structures and vibrations are r²SCAN's, without spin, with 0.25 eV of Gaussian smearing and k-points about 0.25 Å⁻¹ apart. Energies are single points on an interpolated mesh that is three times as fine, extrapolated from 0.15 eV of smearing to none, each with a search for lower electronic and magnetic states at 0.36 Å⁻¹. PBEsol and RPBE take those structures, scaled to their own volumes of the crystal. The smooth cutoff's middle is 540 eV in r²SCAN and 360 eV in the others. Each energy is corrected to zero pressure, by r²SCAN's stress and bulk modulus. Saddles are from climbing-image elastic bands, and each carrier counts only the lowest routes that were found.", "lab_check": "This method missed its lab check. The main method differed from the measured values of 12 energies of vacancies' formation and migration by 12% on average; 5 elements' activation energies of self-diffusion by 3% on average; 5 elements' diffusion coefficients at high temperatures by a factor of 6.9 on average (all too low); 7 tracers' activation energies in compounds by 27% on average (5 too high); and 4 tracers' diffusion coefficients in compounds by a factor of 110 on average (all too low). Those are in Al, Co, Cu, Mo, MoSi2, Ni2Si, Ni3Al, NiAl, TiAl and W, and we found no firm value for Ru, Rh or Ir. Only the compounds' tracers were outside our limits. Compounds were taken as exactly stoichiometric, though a slight excess of one element can move their energies by more than these misses.", "our_tests": "In r²SCAN, in five or six crystals of high symmetry, cells of over twice the size moved 24 single defects' formation energies by 2% on average (0.13 eV at most), and 10 vacancies' barriers by 2% (0.08 eV). One of those cells' 9 searches for an interstitial missed its lowest form, by 0.2 eV. Denser k-points moved such energies by under 1% on average, and prefactors by up to threefold. A second search, on another potential, repeated 20 of 20 defects' barriers, and VASP's single points differed on 13 by under 1% on average (0.04 eV at most). A search can still miss a lower form or route. ", "about": "A current moves atoms by biasing their diffusion, and this gives that diffusion through the bulk, from the listed carriers alone. Their walks' count of parallel paths can be threefold off. A narrow line's surfaces and boundaries are usually faster. An activation energy is the slope of an Arrhenius plot at 300 °C, and includes the carrier's formation. An element's D is its drift speed under a unit force on its atoms, times kT. It counts only net transport. Cycles that swap like atoms add nothing to it, so a tracer can diffuse many times faster, with a lower activation energy. The faster element's drift first changes the composition, while a void needs whole formula units to leave, whose D is that with the composition kept. The divacancy has one vacancy of each element, and an antisite's vacancy is on the sites that the antisite has joined. Defects are dilute and in equilibrium, which a real film may be far from at 400 °C or less. All methods take their entropies from r²SCAN's classical harmonic vibrations, with any under 1.0 THz raised to that, and with an even thermal expansion to first order. Electrons' and spins' entropies are left out. A compound's formation energies are effective ones: the slope of the Arrhenius plot of a defect's number at 300 °C, at a fixed composition, which is about zero for the defect that holds an excess. An excess of either element is held in solution, though a real crystal may shed it as another phase. The temperatures stand for a working chip, an accelerated test and the hottest step in making its wiring, at zero pressure. The current's force isn't calculated here.", "carriers that rest as other defects, in r²SCAN": {"Si antisite with a vacancy": "2 × Os vacancy and Si interstitial"}, "by composition": {"stoichiometric": {"in any direction": {"each carrier's activation energy at its limiting saddle, eV": {"Os vacancy": {"r²SCAN": 5.64, "PBEsol": 5.77, "RPBE": 5.13}, "Si vacancy": {"r²SCAN": 2.92, "PBEsol": 3.31, "RPBE": 2.85}, "Os antisite with a vacancy": {"r²SCAN": 6.92, "PBEsol": 6.54, "RPBE": 6.05}, "Si antisite with a vacancy": {"r²SCAN": 6.51, "PBEsol": 6.91, "RPBE": 6.1}, "divacancy": {"r²SCAN": 4.71, "PBEsol": 5.04, "RPBE": 4.41}, "Os interstitial": {"r²SCAN": 9.75, "PBEsol": 9.32, "RPBE": 8.54}, "Si interstitial": {"r²SCAN": 6.82, "PBEsol": 6.77, "RPBE": 6.11}}, "Os": {"set mainly, in r²SCAN at 300 °C, by the": "divacancy", "activation energy, eV": {"r²SCAN": 4.71, "PBEsol": 5.04, "RPBE": 4.41, "spread": "0.63 eV, or 13% of their mean size"}, "r²SCAN prefactor, cm²/s": 0.2, "r²SCAN activation volume, in atoms' volumes": 1.4, "log10 of D, in cm²/s": {"100 °C": {"r²SCAN": -64.3, "PBEsol": -68.8, "RPBE": -60.3, "spread": 8.5}, "300 °C": {"r²SCAN": -42.1, "PBEsol": -45.0, "RPBE": -39.5, "spread": 5.5}, "400 °C": {"r²SCAN": -36.0, "PBEsol": -38.5, "RPBE": -33.7, "spread": 4.8}}}, "Si": {"set mainly, in r²SCAN at 300 °C, by the": "Si vacancy", "activation energy, eV": {"r²SCAN": 2.92, "PBEsol": 3.31, "RPBE": 2.85, "spread": "0.46 eV, or 15% of their mean size"}, "r²SCAN prefactor, cm²/s": 0.1, "r²SCAN activation volume, in atoms' volumes": 1.13, "log10 of D, in cm²/s": {"100 °C": {"r²SCAN": -40.4, "PBEsol": -45.6, "RPBE": -39.4, "spread": 6.2}, "300 °C": {"r²SCAN": -26.6, "PBEsol": -30.0, "RPBE": -26.0, "spread": 4.0}, "400 °C": {"r²SCAN": -22.8, "PBEsol": -25.7, "RPBE": -22.3, "spread": 3.4}}}, "whole formula units": {"set mainly, in r²SCAN at 300 °C, by the": "divacancy", "activation energy, eV": {"r²SCAN": 4.71, "PBEsol": 5.04, "RPBE": 4.41, "spread": "0.63 eV, or 13% of their mean size"}, "r²SCAN prefactor, cm²/s": 0.4, "r²SCAN activation volume, in atoms' volumes": 1.4, "log10 of D, in cm²/s": {"100 °C": {"r²SCAN": -64.0, "PBEsol": -68.5, "RPBE": -60.0, "spread": 8.5}, "300 °C": {"r²SCAN": -41.8, "PBEsol": -44.7, "RPBE": -39.2, "spread": 5.5}, "400 °C": {"r²SCAN": -35.7, "PBEsol": -38.2, "RPBE": -33.4, "spread": 4.8}}}}}}, "for reference, copper, calculated alike": {"set mainly, in r²SCAN at 300 °C, by the": "Cu vacancy", "activation energy, eV": {"r²SCAN": 1.96, "PBEsol": 2.07, "RPBE": 1.68, "spread": "0.39 eV, or 20% of their mean size"}, "r²SCAN prefactor, cm²/s": 0.05, "r²SCAN activation volume, in atoms' volumes": 0.83, "log10 of D, in cm²/s": {"100 °C": {"r²SCAN": -27.8, "PBEsol": -29.3, "RPBE": -24.1, "spread": 5.2}, "300 °C": {"r²SCAN": -18.6, "PBEsol": -19.5, "RPBE": -16.1, "spread": 3.4}, "400 °C": {"r²SCAN": -16.0, "PBEsol": -16.8, "RPBE": -13.9, "spread": 2.9}}}, "doubts": ["Some of these results are doubtful; see the notes after them."], "notes_on_the_results": {"doubts": ["For the Os vacancy: One of its main hops, in some method, has a prefactor that is about a hundredfold or more from our hops' median. We haven't tested whether the harmonic approximation holds there, so what it carries may be far off.", "For the Os antisite with a vacancy: The search found other magnetic states, lower by up to 0.28 eV in r²SCAN and 0.10 eV in RPBE. Their energies are used, but their structures weren't relaxed again. r²SCAN tends to overstate metals' magnetism.", "For the Si antisite with a vacancy: One of its main hops, in some method, has a prefactor that is about a hundredfold or more from our hops' median. We haven't tested whether the harmonic approximation holds there, so what it carries may be far off.", "For the Os interstitial: The potential's search left paths untried or unsettled that might be lower. In crystals of this type an interstitial's barrier can depend strongly on the cell's size and shape.", "For the Si interstitial: In crystals of this type an interstitial's barrier can depend strongly on the cell's size and shape.", "Among the single defects, which set the chemical potentials: The search found other magnetic states, lower by up to 0.09 eV in r²SCAN. Their energies are used, but their structures weren't relaxed again. r²SCAN tends to overstate metals' magnetism."]}}